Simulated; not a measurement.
{"formula": "FrOsF6", "space_group": "R-3", "property": "magnetic ground state among collinear orders", "method": {"name": "r²SCAN", "program": "dft", "known_error": "On insulators without a U in our tests, it told rightly whether a magnet has a net moment or is an antiferromagnet in 124 of 135, missed measured ordered moments by 0.4 μB on average, and gave an order to 9 of 22 that really have none."}, "notes": ["The moments are spins alone, and a site's is that within a sphere whose radius is about 0.4 of its atom's shortest bond. That holds only a third to three quarters of a 4d or 5d ion's spin.", "The values with spin–orbit coupling rest on a further run, with no atom moved and the spins started along c. All the others leave it out.", "Nearly all the compounds of Fr from which the hull is built are copies of like elements' compounds, so a missing competing phase is likelier than usual.", "With spin–orbit coupling a gap in r²SCAN is usually too narrow, so it needn't be nearer the real one than the gap without.", "The magnetic orders were compared without spin–orbit coupling, which is strong on Os, and can change which is lowest."], "caution": "Some of these results are doubtful; see the notes after them.", "structure": {"cell": {"a": 7.963, "c": 8.182}, "sites": [["Fr", "3a", 0, 0, 0], ["Os", "3b", 0, 0, 0.5], ["F", "18f", 0.0463, 0.2113, 0.6353]], "relaxed_in": "r²SCAN", "starting_structure": "a guess, made by putting other elements into another crystal's structure, with its cell estimated from like compounds, by learned potentials and a fit to DFT's volumes"}, "values": {"magnetic_order": "antiferromagnetic", "kind_of_order_is_decided_in_this_method": true, "net_moment_μB_per_formula_unit": 0.0, "site_moments_μB": {"Os": [1.42, -1.42], "F": [0.12, -0.12]}, "with_spin_orbit": {"sizes_of_spin_moments_μB": {"Os": 1.37}}, "without_it_on_the_same_k_points": {"sizes_of_spin_moments_μB": {"Os": 1.42}}, "list_of_orders": [{"order": "the ground state's order (spins opposed in all of the Os–Os pairs at 5.35 Å)", "energy_meV_per_magnetic_atom": -0.7}, {"order": "spins opposed in 2/3 of the Os–Os pairs at 5.35 Å", "energy_meV_per_magnetic_atom": -0.5}, {"order": "spins opposed in half of the Os–Os pairs at 5.35 Å", "energy_meV_per_magnetic_atom": -0.4}, {"order": "spins opposed in 1/3 of the Os–Os pairs at 5.35 Å", "energy_meV_per_magnetic_atom": -0.3}, {"order": "parallel spins", "energy_meV_per_magnetic_atom": 0}]}, "ground_state": {"method": "r²SCAN", "program": "dft", "energy_above_hull_meV_per_atom": 0}, "notes_on_the_results": {"notes": ["By their coarse meshes of k-points, the list's energies can be several meV off.", "The lowest orders that were compared lie within 1 meV per magnetic atom of each other, so in this method the crystal would order only below about 10 K, if at all, unless other pairs of spins couple more strongly.", "Spins are opposed in all of the Os–Os pairs at 5.35 Å and in none at 7.13 Å. The spins form alternating (001) layers, 2.7 Å apart.", "This is the lowest state found from six collinear starts. The list's distances and energies, per Os, are from rougher runs with fewer k-points, on the structure relaxed from parallel spins. With the full k-points, and relaxed only where that promised a gain, this state lies 0.7 meV per Os below parallel spins. Relaxing this order promised next to no gain, so its structure is the one to which the parallel start relaxed. The list leaves out the state without moments, which lies at +1656.", "Without a U, the gap in r²SCAN of a compound with moments on an open d shell can be several times too narrow."]}}